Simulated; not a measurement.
{"material": "Pna2₁ ZnGeN₂(010) on Fm-3m HfO₂(110)", "family": "junctions of semiconductors and insulators", "design": {"substrate": "HfO2 Fm-3m", "film": "ZnGeN2", "fit": 1}, "method": "One abrupt interface between two stoichiometric slabs in vacuum, at 0 K, with the film strained to the substrate. Indices are on the axes of each space group's standard setting. Each crystal was relaxed beforehand in r²SCAN+rVV10 in VASP. The learned potential PET-MAD ranked its faces and endings, and with D3 chose the arrangement, and but for magnetic metals and some other magnets set the film's thinning and inner displacements and each slab's far face, which DFT holds as they are. r²SCAN+rVV10 in our DFT code (PAW, 480 eV, dipole correction) relaxed up to 6 Å on each side of the interface, and the same atoms of each slab alone, for up to three pairs of endings. The values are those of the pair with the highest work of separation less the cost of its two cuts, which is the potential's less what the bare slabs gain in DFT. Band edges are those of the unstrained bulk crystals in HSE06, plus any spin–orbit shift from r²SCAN in VASP, lined up by the atoms' potentials in each slab's middle, and followed to the interface along any field there.", "check_against_measurements": {"summary": "The valence offsets were compared with published measurements on 103 pairs, whatever face was measured, and the conduction offsets on 40, many of them derived from measured gaps. They were 0.91 and 0.93 eV off (root mean square). Half of the valence offsets were within 0.38 eV, but 19 missed by over 1 eV, and the worst by 3.9 eV. Sorted afterwards, those with a face that is said to be made neutral by a partly filled plane, or with a warning of a field, did no better than predicting no change, and those with a gap of over 6 eV were about 1.2 eV off. The work and the dipole are unchecked. About a fifth of the library was added after this comparison: most of its magnets, ordered alloys and semimetals, every crystal of over 24 atoms, and those with Pr, Nd or a noble gas.", "properties": {"valence offset": {"bar": "missed, with a mean error in a change of 0.92 eV, against a bar of 0.35 and 1.76 for predicting no change", "least_change_taken_as_resolved": "0.95 eV"}, "conduction offset": {"bar": "missed, with a mean error in a change of 0.70 eV, against a bar of 0.35 and 1.42 for predicting no change", "least_change_taken_as_resolved": "0.95 eV"}}}, "known_limit": "Our DFT code often warns that a k-mesh, which is shifted off Γ, lacks the crystal's symmetry. For 107 bulk crystals with that warning, the HSE06 gaps were within 0.1 eV of VASP's. Its effect on the slabs is untested.", "warnings": ["Nothing tests how far the two crystals would react in time, or whether this interface could be grown. Other faces, endings or oxygen contents can give very different values."], "caution": "Some of these results are doubtful; see the notes after them.", "substrate": {"formula": "HfO2", "space_group": "Fm-3m", "lattice_lengths_A": [5.038, 5.038, 5.038], "face": "(110)", "cells_in_the_ending": 1, "outer_planes_before_relaxing": "HfO₂, HfO₂ at 1.8 Å", "on_the_relaxed_bare_face": "each element's outermost atom lies at a depth of 0.0 Å for O and 0.3 Å for Hf", "hse06_gap_eV": 5.43, "r2scan_rvv10_gap_without_spin_orbit_coupling_eV": 4.29, "spin_orbit_coupling_included": true, "bare_ionisation_energy_eV": 6.62, "bare_electron_affinity_eV": 1.19}, "film": {"formula": "ZnGeN2", "space_group": "Pna2_1", "lattice_lengths_A": [5.439, 6.42, 5.182], "face": "(010)", "cells_in_the_ending": 1, "outer_planes_before_relaxing": "ZnGeN₂, ZnGeN₂ at 1.7 Å", "on_the_relaxed_bare_face": "each element's outermost atom lies at a depth of 0.0 Å for N, 0.3 Å for Zn and 0.4 Å for Ge", "note": "The lattice lengths are the unstrained crystal's, and the bare levels the strained film's.", "hse06_gap_eV": 3.26, "r2scan_rvv10_gap_without_spin_orbit_coupling_eV": 2.27, "spin_orbit_coupling_included": true, "bare_ionisation_energy_eV": 6.91, "bare_electron_affinity_eV": 3.64}, "fit": "2 cells of ZnGeN₂(010) on 3 of HfO₂(110), with [001] along [001], in 53.8 Å² and 195 atoms; the film is strained by −1.8% and −2.8% in the plane and +1.8% along its normal", "values": {"valence_offset_eV": 1.63, "conduction_offset_eV": -0.54, "work_of_separation_J_per_m2": 1.78, "shortest_distance_across_A": 1.73, "interface_dipole_eV": 1.92, "alignment": "straddling (type I), with the lower conduction edge in ZnGeN₂ and the higher valence edge in ZnGeN₂"}, "standard_errors": {}, "definitions": {"valence_offset_eV": "The film's valence edge less the substrate's.", "conduction_offset_eV": "The film's conduction edge less the substrate's.", "work_of_separation_J_per_m2": "The energy to part the interface into two relaxed slabs, with the film still strained.", "shortest_distance_across_A": "The shortest distance between an atom of the substrate and one of the film.", "interface_dipole_eV": "How far joining raises the film's levels against the substrate's, from where a common vacuum level puts them."}, "search": ["the learned potential PET-MAD, with D3's dispersion, relaxed 32 placings of 2 pairs of endings, and has a work of separation of 1.79 J/m² for this one", "HfO₂ ends, before relaxing and in one cell of its face, in HfO₂, HfO₂ at 1.8 Å", "ZnGeN₂ ends, before relaxing and in one cell of its face, in ZnGeN₂, ZnGeN₂ at 1.7 Å"], "other_endings": ["in the same DFT with ZnGeN₂ ending in another arrangement of the same planes, which ranks 0.17 J/m² behind: valence offset +1.31 eV, conduction offset −0.86 eV, dipole +1.56 eV and work of separation 1.68 J/m², with a bare ionisation energy of 6.87 eV for ZnGeN₂ and Ge–O nearest across (its joined cell's furthest atom, of O, moved 1.35 Å; less sure, for a rearranged joined cell and the start of a reaction or of mixing)"], "bonding": "shortest distance across 1.73 Å (Ge–O, the film's atom first); contacts within 1.17 times their covalent radii and 0.7 Å of both atoms' shortest: Ge–O 3.7 per nm² at 1.73–1.83 Å, Zn–O 1.9 per nm² at 2.19 Å, N–Hf 3.7 per nm² at 2.22–2.23 Å, Zn–Hf 1.9 per nm² at 2.82 Å", "structure": {"cell_A": [[0.0, 5.038, 0.0], [-10.687, 0.0, 0.0], [0.0, 0.0, 51.84]], "symbols": "Hf O O Hf O O Hf O O Hf O O Hf O O Hf O O Hf O O Hf O O Hf O O Hf O O Hf O O Hf O O Hf O O Hf O O Hf O O Hf O O Hf O O Hf O O Hf O O Hf O O Hf O O Hf O O Hf O O Hf O O Hf O O Hf O O Hf O O Hf O O Hf O O Hf O O Hf O O Hf O O Hf O O N Ge Zn N N Zn Ge N N Ge Zn N N Zn Ge N N Ge Zn N N Zn Ge N N Ge Zn N N Zn Ge N N Ge Zn N N Zn Ge N N Ge Zn N N Zn Ge N N Ge Zn N N Zn Ge N N Ge Zn N N Zn Ge N N Ge Zn N N Zn Ge N N Ge Zn N N Zn Ge N N Ge Zn N N Zn Ge N N Ge Zn N N Zn Ge N", "substrate_atoms": 99, "positions_from_the_learned_potential_A": [[-3.56, 5.03, 6.99], [-5.34, 1.21, 6.74], [-5.34, 3.82, 6.74], [-5.34, 2.52, 8.39], [-3.56, 3.76, 8.56], [-7.12, 1.26, 8.56], [-7.13, 0.0, 10.41], [-5.34, 1.26, 10.34], [-5.34, 3.78, 10.34], [-5.34, 2.52, 12.13], [-7.12, 3.78, 12.13], [-3.56, 1.26, 12.13], [-7.12, 0.0, 13.91], [-5.34, 1.26, 13.91], [-5.34, 3.78, 13.91], [-5.34, 2.52, 15.69], [-7.12, 3.78, 15.69], [-7.12, 1.26, 15.69], [-7.12, 0.0, 17.47], [-5.34, 1.26, 17.47], [-5.34, 3.78, 17.47], [-5.34, 2.52, 19.25], [-7.12, 3.78, 19.25], [-7.12, 1.26, 19.25], [-7.1, 0.01, 21.03], [-5.35, 1.11, 20.98], [-5.37, 3.66, 21.17], [-5.53, 2.64, 22.99], [-7.51, 3.84, 23.05], [-7.1, 1.32, 22.8], [-7.1, 0.12, 24.67], [-5.48, 1.61, 24.92], [-5.33, 4.38, 23.89], [-10.69, 5.03, 6.99], [-1.78, 1.21, 6.74], [-1.78, 3.82, 6.74], [-1.78, 2.52, 8.39], [-10.69, 3.76, 8.56], [-3.56, 1.26, 8.56], [-3.56, 0.0, 10.41], [-1.78, 1.26, 10.34], [-1.78, 3.78, 10.34], [-1.78, 2.52, 12.13], [-3.56, 3.78, 12.13], [-0.0, 1.26, 12.13], [-3.56, 0.0, 13.91], [-1.78, 1.26, 13.91], [-1.78, 3.78, 13.91], [-1.78, 2.52, 15.69], [-3.56, 3.78, 15.69], [-3.56, 1.26, 15.69], [-3.56, 0.0, 17.47], [-1.78, 1.26, 17.47], [-1.78, 3.78, 17.47], [-1.78, 2.52, 19.25], [-3.56, 3.78, 19.25], [-3.56, 1.26, 19.25], [-3.58, 0.0, 21.06], [-1.86, 1.2, 21.05], [-1.61, 3.67, 21.03], [-1.75, 2.47, 22.79], [-2.97, 4.28, 22.93], [-3.7, 1.73, 22.82], [-3.68, 0.44, 24.54], [-1.68, 1.21, 24.53], [-3.36, 3.94, 25.62], [-7.12, 5.03, 6.99], [-8.91, 1.21, 6.74], [-8.91, 3.82, 6.74], [-8.9, 2.52, 8.39], [-7.12, 3.76, 8.56], [-10.69, 1.26, 8.56], [-0.0, 0.0, 10.41], [-8.91, 1.26, 10.34], [-8.91, 3.78, 10.34], [-8.91, 2.52, 12.13], [0.0, 3.78, 12.13], [-7.12, 1.26, 12.13], [0.0, 0.0, 13.91], [-8.91, 1.26, 13.91], [-8.91, 3.78, 13.91], [-8.91, 2.52, 15.69], [0.0, 3.78, 15.69], [0.0, 1.26, 15.69], [0.0, 0.0, 17.47], [-8.91, 1.26, 17.47], [-8.91, 3.78, 17.47], [-8.91, 2.52, 19.25], [0.0, 3.78, 19.25], [0.0, 1.26, 19.25], [-0.01, 0.01, 20.93], [-8.85, 1.21, 21.01], [-9.05, 3.72, 21.07], [-8.97, 2.37, 22.76], [-0.01, 3.6, 23.39], [-0.02, 1.15, 22.68], [-10.57, 0.06, 24.7], [-8.97, 1.32, 24.5], [-8.79, 4.15, 25.5], [-8.72, 4.29, 45.1], [-10.29, 3.68, 44.65], [-8.83, 1.12, 44.79], [-10.62, 1.94, 44.8], [-5.99, 4.46, 43.38], [-7.86, 3.78, 43.34], [-6.05, 1.27, 43.28], [-7.81, 1.78, 43.17], [-10.48, 1.78, 41.74], [-8.72, 1.25, 41.64], [-10.55, 3.78, 41.6], [-8.64, 4.45, 41.55], [-7.97, 1.94, 40.11], [-6.07, 1.27, 40.02], [-7.9, 3.78, 40.01], [-6.14, 4.31, 39.91], [-8.81, 4.3, 38.48], [-10.58, 3.78, 38.38], [-8.74, 1.27, 38.37], [-10.64, 1.94, 38.28], [-5.98, 4.46, 36.84], [-7.88, 3.78, 36.75], [-6.05, 1.25, 36.74], [-7.81, 1.78, 36.64], [-10.48, 1.78, 35.22], [-8.72, 1.25, 35.11], [-10.55, 3.78, 35.1], [-8.65, 4.45, 35.01], [-7.97, 1.94, 33.57], [-6.07, 1.27, 33.49], [-7.9, 3.78, 33.47], [-6.14, 4.31, 33.37], [-8.81, 4.3, 31.94], [-10.57, 3.78, 31.84], [-8.73, 1.26, 31.85], [-10.63, 1.94, 31.78], [-5.96, 4.46, 30.26], [-7.86, 3.78, 30.23], [-6.04, 1.26, 30.21], [-7.81, 1.78, 30.16], [-10.46, 1.82, 28.77], [-8.7, 1.26, 28.62], [-10.56, 3.79, 28.51], [-8.7, 4.46, 28.55], [-7.93, 1.94, 27.15], [-6.07, 1.33, 27.03], [-7.95, 3.73, 27.05], [-6.31, 4.42, 26.64], [-3.38, 4.29, 45.1], [-4.95, 3.68, 44.65], [-3.49, 1.12, 44.79], [-5.28, 1.94, 44.8], [-0.65, 4.46, 43.38], [-2.51, 3.78, 43.34], [-0.71, 1.27, 43.28], [-2.47, 1.78, 43.17], [-5.14, 1.78, 41.74], [-3.37, 1.25, 41.64], [-5.2, 3.78, 41.6], [-3.3, 4.45, 41.55], [-2.63, 1.94, 40.11], [-0.73, 1.27, 40.02], [-2.56, 3.78, 40.01], [-0.79, 4.31, 39.91], [-3.47, 4.3, 38.48], [-5.23, 3.78, 38.38], [-3.4, 1.27, 38.37], [-5.3, 1.94, 38.28], [-0.64, 4.46, 36.84], [-2.54, 3.78, 36.75], [-0.7, 1.25, 36.74], [-2.47, 1.78, 36.64], [-5.14, 1.78, 35.22], [-3.38, 1.25, 35.11], [-5.21, 3.78, 35.1], [-3.31, 4.45, 35.01], [-2.63, 1.94, 33.57], [-0.73, 1.27, 33.49], [-2.56, 3.78, 33.47], [-0.79, 4.31, 33.37], [-3.47, 4.3, 31.94], [-5.23, 3.78, 31.82], [-3.41, 1.26, 31.86], [-5.3, 1.94, 31.75], [-0.65, 4.45, 30.31], [-2.56, 3.77, 30.22], [-0.71, 1.25, 30.27], [-2.47, 1.77, 30.17], [-5.12, 1.83, 28.69], [-3.38, 1.24, 28.63], [-5.23, 3.85, 28.33], [-3.3, 4.44, 28.49], [-2.58, 1.89, 27.15], [-0.84, 1.13, 27.3], [-2.4, 3.69, 27.03], [-0.68, 4.33, 26.68]], "relaxed_positions_A": [[-3.56, 5.03, 6.99], [-5.34, 1.21, 6.74], [-5.34, 3.82, 6.74], [-5.34, 2.52, 8.39], [-3.56, 3.76, 8.56], [-7.12, 1.26, 8.56], [-7.13, 0.0, 10.41], [-5.34, 1.26, 10.34], [-5.34, 3.78, 10.34], [-5.34, 2.52, 12.13], [-7.12, 3.78, 12.13], [-3.56, 1.26, 12.13], [-7.12, 0.0, 13.91], [-5.34, 1.26, 13.91], [-5.34, 3.78, 13.91], [-5.34, 2.52, 15.69], [-7.12, 3.78, 15.69], [-7.12, 1.26, 15.69], [-7.12, 0.0, 17.47], [-5.34, 1.26, 17.47], [-5.34, 3.78, 17.47], [-5.34, 2.52, 19.25], [-7.12, 3.78, 19.25], [-7.12, 1.26, 19.25], [-7.08, 0.01, 21.07], [-5.34, 1.06, 20.93], [-5.37, 3.62, 21.18], [-5.51, 2.72, 23.07], [-7.51, 3.91, 23.03], [-7.07, 1.4, 22.79], [-7.12, 0.19, 24.68], [-5.48, 1.69, 24.96], [-5.33, 4.5, 23.88], [-10.69, 5.03, 6.99], [-1.78, 1.21, 6.74], [-1.78, 3.82, 6.74], [-1.78, 2.52, 8.39], [-10.69, 3.76, 8.56], [-3.56, 1.26, 8.56], [-3.56, 0.0, 10.41], [-1.78, 1.26, 10.34], [-1.78, 3.78, 10.34], [-1.78, 2.52, 12.13], [-3.56, 3.78, 12.13], [0.0, 1.26, 12.13], [-3.56, 0.0, 13.91], [-1.78, 1.26, 13.91], [-1.78, 3.78, 13.91], [-1.78, 2.52, 15.69], [-3.56, 3.78, 15.69], [-3.56, 1.26, 15.69], [-3.56, 0.0, 17.47], [-1.78, 1.26, 17.47], [-1.78, 3.78, 17.47], [-1.78, 2.52, 19.25], [-3.56, 3.78, 19.25], [-3.56, 1.26, 19.25], [-3.59, -0.0, 21.09], [-1.87, 1.2, 21.04], [-1.62, 3.67, 21.01], [-1.77, 2.48, 22.78], [-2.99, 4.27, 22.93], [-3.72, 1.72, 22.82], [-3.67, 0.52, 24.59], [-1.67, 1.23, 24.49], [-3.36, 3.92, 25.54], [-7.12, 5.03, 6.99], [-8.91, 1.21, 6.74], [-8.91, 3.82, 6.74], [-8.9, 2.52, 8.39], [-7.12, 3.76, 8.56], [-10.69, 1.26, 8.56], [-0.0, 0.0, 10.41], [-8.91, 1.26, 10.34], [-8.91, 3.78, 10.34], [-8.91, 2.52, 12.13], [0.0, 3.78, 12.13], [-7.12, 1.26, 12.13], [0.0, 0.0, 13.91], [-8.91, 1.26, 13.91], [-8.91, 3.78, 13.91], [-8.91, 2.52, 15.69], [0.0, 3.78, 15.69], [0.0, 1.26, 15.69], [0.0, 0.0, 17.47], [-8.91, 1.26, 17.47], [-8.91, 3.78, 17.47], [-8.91, 2.52, 19.25], [0.0, 3.78, 19.25], [0.0, 1.26, 19.25], [-0.02, 0.01, 20.96], [-8.84, 1.19, 21.01], [-9.04, 3.71, 21.05], [-8.96, 2.39, 22.75], [-0.02, 3.67, 23.31], [-0.01, 1.22, 22.63], [-10.56, 0.04, 24.72], [-8.99, 1.33, 24.48], [-8.79, 4.14, 25.45], [-8.73, 4.27, 45.07], [-10.31, 3.66, 44.61], [-8.84, 1.1, 44.75], [-10.63, 1.92, 44.77], [-6.01, 4.44, 43.35], [-7.87, 3.75, 43.31], [-6.06, 1.25, 43.25], [-7.82, 1.76, 43.14], [-10.5, 1.76, 41.71], [-8.73, 1.23, 41.61], [-10.56, 3.76, 41.57], [-8.66, 4.43, 41.52], [-7.98, 1.92, 40.08], [-6.08, 1.25, 39.99], [-7.91, 3.76, 39.98], [-6.15, 4.28, 39.87], [-8.82, 4.28, 38.45], [-10.59, 3.76, 38.35], [-8.75, 1.25, 38.34], [-10.66, 1.92, 38.25], [-5.99, 4.43, 36.81], [-7.89, 3.76, 36.72], [-6.06, 1.23, 36.71], [-7.82, 1.76, 36.61], [-10.49, 1.76, 35.18], [-8.73, 1.23, 35.08], [-10.56, 3.76, 35.07], [-8.66, 4.43, 34.98], [-7.98, 1.92, 33.54], [-6.08, 1.25, 33.45], [-7.91, 3.76, 33.44], [-6.15, 4.28, 33.34], [-8.82, 4.28, 31.91], [-10.58, 3.75, 31.81], [-8.74, 1.24, 31.82], [-10.64, 1.91, 31.74], [-5.96, 4.44, 30.22], [-7.88, 3.76, 30.2], [-6.07, 1.24, 30.18], [-7.83, 1.76, 30.11], [-10.48, 1.79, 28.71], [-8.71, 1.23, 28.57], [-10.57, 3.77, 28.49], [-8.71, 4.43, 28.5], [-7.94, 1.9, 27.07], [-6.05, 1.32, 27.04], [-7.95, 3.69, 27.01], [-6.32, 4.42, 26.6], [-3.39, 4.27, 45.07], [-4.96, 3.66, 44.61], [-3.5, 1.1, 44.75], [-5.29, 1.92, 44.77], [-0.66, 4.44, 43.35], [-2.52, 3.75, 43.31], [-0.72, 1.25, 43.25], [-2.48, 1.76, 43.14], [-5.15, 1.76, 41.71], [-3.39, 1.23, 41.61], [-5.22, 3.76, 41.57], [-3.31, 4.43, 41.52], [-2.64, 1.92, 40.08], [-0.74, 1.25, 39.99], [-2.57, 3.76, 39.98], [-0.81, 4.28, 39.87], [-3.48, 4.28, 38.45], [-5.24, 3.76, 38.35], [-3.41, 1.25, 38.34], [-5.31, 1.92, 38.25], [-0.65, 4.43, 36.81], [-2.55, 3.76, 36.72], [-0.72, 1.23, 36.71], [-2.48, 1.76, 36.61], [-5.15, 1.76, 35.18], [-3.39, 1.23, 35.08], [-5.22, 3.76, 35.07], [-3.32, 4.43, 34.98], [-2.64, 1.92, 33.54], [-0.74, 1.25, 33.45], [-2.57, 3.76, 33.44], [-0.81, 4.28, 33.34], [-3.48, 4.28, 31.91], [-5.24, 3.76, 31.79], [-3.42, 1.24, 31.83], [-5.31, 1.92, 31.72], [-0.66, 4.43, 30.27], [-2.57, 3.75, 30.19], [-0.72, 1.23, 30.23], [-2.48, 1.75, 30.12], [-5.13, 1.81, 28.68], [-3.39, 1.21, 28.59], [-5.25, 3.83, 28.32], [-3.31, 4.4, 28.43], [-2.65, 1.82, 27.05], [-0.88, 1.11, 27.26], [-2.43, 3.64, 26.97], [-0.7, 4.3, 26.62]], "largest_force_eV_per_A": 0.076}, "notes_on_the_results": {"warnings": ["The joined cell has rearranged, moving an atom of O in HfO₂ by 1.8 Å, and another search could end elsewhere.", "The crystals have begun to react or mix, and the values include that. These atoms have lost at least half of their shortest bonds to their own crystal, and are bonded to the other: 1 O of HfO₂ (from Hf to Ge)."]}, "run_times": ["structure search with the learned potential PET-MAD and D3 (195 atoms): 863 s on 16 vCPUs (AMD EPYC).", "r²SCAN+rVV10 potentials and edges of a bulk crystal in our DFT code, 2 runs (3 to 16 atoms): 7 to 10 s each on 16 vCPUs (AMD EPYC, Intel Xeon).", "HSE06 band edges of a bulk crystal in our DFT code, 2 runs (3 to 16 atoms): 8 to 16 s each on 16 vCPUs (AMD EPYC, Intel Xeon).", "r²SCAN+rVV10 relaxation of a slab in our DFT code, 5 runs (96 to 195 atoms): 75 to 1,199 s each on 16 vCPUs (AMD EPYC, Intel Xeon).", "r²SCAN+rVV10 single point of a slab in our DFT code, 5 runs (96 to 195 atoms): 48 to 227 s each on 16 vCPUs (AMD EPYC)."]}